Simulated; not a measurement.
{"material": "I4/mmm Sr₂TiO₄(001) on P2₁/c Bi₂O₃(10-1)", "family": "junctions of semiconductors and insulators", "design": {"substrate": "Bi2O3", "film": "Sr2TiO4", "fit": 1}, "method": "One abrupt interface between two stoichiometric slabs in vacuum, at 0 K, with the film strained to the substrate. Indices are on the axes of each space group's standard setting. Each crystal was relaxed beforehand in r²SCAN+rVV10 in VASP. The learned potential PET-MAD ranked its faces and endings, and with D3 chose the arrangement, and but for magnetic metals and some other magnets set the film's thinning and inner displacements and each slab's far face, which DFT holds as they are. r²SCAN+rVV10 in our DFT code (PAW, 480 eV, dipole correction) relaxed up to 6 Å on each side of the interface, and the same atoms of each slab alone, for up to three pairs of endings. The values are those of the pair with the highest work of separation less the cost of its two cuts, which is the potential's less what the bare slabs gain in DFT. Band edges are those of the unstrained bulk crystals in HSE06, plus any spin–orbit shift, lined up by the atoms' potentials in each slab's middle, and followed to the interface along any field there. The spin–orbit shifts of Bi₂O₃ are HSE06's own, on that build. They're how far the whole zone's edges move, against the mean potential, when the coupling is turned on. The spin–orbit shifts of Sr₂TiO₄ are from r²SCAN in VASP.", "check_against_measurements": {"summary": "The valence offsets were compared with published measurements on 103 pairs, whatever face was measured, and the conduction offsets on 40, many of them derived from measured gaps. They were 0.91 and 0.93 eV off (root mean square). Half of the valence offsets were within 0.38 eV, but 19 missed by over 1 eV, and the worst by 3.9 eV. Sorted afterwards, those with a face that is said to be made neutral by a partly filled plane, or with a warning of a field, did no better than predicting no change, and those with a gap of over 6 eV were about 1.2 eV off. The work and the dipole are unchecked. About a fifth of the library was added after this comparison: most of its magnets, ordered alloys and semimetals, every crystal of over 24 atoms, and those with Pr, Nd or a noble gas.", "properties": {"valence offset": {"bar": "missed, with a mean error in a change of 0.92 eV, against a bar of 0.35 and 1.76 for predicting no change", "least_change_taken_as_resolved": "0.95 eV"}, "conduction offset": {"bar": "missed, with a mean error in a change of 0.70 eV, against a bar of 0.35 and 1.42 for predicting no change", "least_change_taken_as_resolved": "0.95 eV"}}}, "known_limit": "Our DFT code often warns that a k-mesh, which is shifted off Γ, lacks the crystal's symmetry. For 107 bulk crystals with that warning, the HSE06 gaps were within 0.1 eV of VASP's. Its effect on the slabs is untested.", "warnings": ["Nothing tests how far the two crystals would react in time, or whether this interface could be grown. Other faces, endings or oxygen contents can give very different values."], "caution": "Some of these results are doubtful; see the notes after them.", "substrate": {"formula": "Bi2O3", "space_group": "P2_1/c", "lattice_lengths_A": [5.869, 8.058, 7.445], "face": "(10-1)", "cells_in_the_ending": 1, "outer_planes_before_relaxing": "BiO, BiO at 0.7 Å, O at 1.0 Å, O₂ at 1.9 Å (the cut goes through a plane of Bi₂O₂, and leaves it partly filled, with BiO)", "on_the_relaxed_bare_face": "each element's outermost atom lies at a depth of 0.0 Å for O and 0.1 Å for Bi", "hse06_gap_eV": 2.94, "r2scan_rvv10_gap_without_spin_orbit_coupling_eV": 2.6, "spin_orbit_coupling_included": true, "bare_ionisation_energy_eV": 5.43, "bare_electron_affinity_eV": 2.49}, "film": {"formula": "Sr2TiO4", "space_group": "I4/mmm", "lattice_lengths_A": [3.881, 3.881, 12.579], "face": "(001)", "cells_in_the_ending": 1, "outer_planes_before_relaxing": "SrO, TiO₂ at 2.0 Å", "on_the_relaxed_bare_face": "each element's outermost atom lies at a depth of 0.0 Å for O, 0.2 Å for Sr and 1.9 Å for Ti", "note": "The lattice lengths are the unstrained crystal's, and the bare levels the strained film's.", "hse06_gap_eV": 3.53, "r2scan_rvv10_gap_without_spin_orbit_coupling_eV": 2.43, "spin_orbit_coupling_included": true, "bare_ionisation_energy_eV": 4.81, "bare_electron_affinity_eV": 1.27}, "fit": "4 cells of Sr₂TiO₄(001) on 1 of Bi₂O₃(10-1), with [100] along [101], in 60.4 Å² and 154 atoms; the film is strained by +3.8% and −3.5% in the plane and +0.1% along its normal", "values": {"valence_offset_eV": -0.82, "conduction_offset_eV": -0.22, "work_of_separation_J_per_m2": 0.68, "shortest_distance_across_A": 2.24, "interface_dipole_eV": -1.44, "alignment": "staggered (type II), with the lower conduction edge in Sr₂TiO₄ and the higher valence edge in Bi₂O₃"}, "standard_errors": {}, "definitions": {"valence_offset_eV": "The film's valence edge less the substrate's.", "conduction_offset_eV": "The film's conduction edge less the substrate's.", "work_of_separation_J_per_m2": "The energy to part the interface into two relaxed slabs, with the film still strained.", "shortest_distance_across_A": "The shortest distance between an atom of the substrate and one of the film.", "interface_dipole_eV": "How far joining raises the film's levels against the substrate's, from where a common vacuum level puts them."}, "search": ["the learned potential PET-MAD, with D3's dispersion, relaxed 32 placings, and has a work of separation of 0.70 J/m² for this one", "Bi₂O₃ ends, before relaxing and in one cell of its face, in BiO, BiO at 0.7 Å, O at 1.0 Å, O₂ at 1.9 Å (the cut goes through a plane of Bi₂O₂, and leaves it partly filled, with BiO)", "Sr₂TiO₄ ends, before relaxing and in one cell of its face, in SrO, TiO₂ at 2.0 Å"], "other_endings": [], "bonding": "shortest distance across 2.24 Å (O–Bi, the film's atom first); contacts within 1.17 times their covalent radii and 0.7 Å of both atoms' shortest: O–Bi 3.3 per nm² at 2.24–2.43 Å, Sr–O 5.0 per nm² at 2.45–2.98 Å", "structure": {"cell_A": [[7.495, 0.0, 0.0], [0.0, 8.058, 0.0], [0.0, 0.0, 50.4]], "symbols": "Bi O Bi O O O O Bi Bi O O Bi Bi O O O O Bi Bi O O Bi Bi O O O O Bi Bi O O Bi Bi O O O O Bi Bi O O Bi Bi O O O O Bi Bi O O Bi Bi O O O O Bi Bi O O Bi Bi O O O O Bi O Bi O Sr Ti O O Sr O O Sr Ti O O Sr O O Sr Ti O O Sr O O Sr Ti O O Sr O O Sr Ti O O Sr O O Sr Ti O O Sr O O Sr Ti O O Sr O O Sr Ti O O Sr O O Sr Ti O O Sr O O Sr Ti O O Sr O O Sr Ti O O Sr O O Sr Ti O O Sr O", "substrate_atoms": 70, "positions_from_the_learned_potential_A": [[5.25, 4.45, 6.73], [7.41, 3.69, 6.61], [0.96, 5.33, 7.31], [3.08, 4.64, 7.53], [6.17, 6.12, 7.64], [2.1, 1.76, 8.69], [5.32, 3.45, 8.54], [7.37, 2.29, 8.76], [2.69, 7.83, 9.26], [0.86, 4.28, 9.15], [4.94, 0.3, 9.4], [3.2, 3.64, 9.43], [5.94, 6.57, 9.85], [0.51, 7.62, 10.07], [3.74, 5.73, 10.33], [7.14, 2.38, 10.96], [2.88, 0.34, 11.3], [4.77, 1.5, 11.51], [0.09, 4.37, 11.93], [5.9, 7.82, 11.99], [2.3, 3.8, 12.03], [0.61, 0.35, 12.08], [3.44, 5.54, 12.51], [5.35, 4.41, 12.76], [1.08, 6.44, 12.98], [4.52, 1.62, 13.73], [0.25, 3.64, 13.95], [2.16, 2.52, 14.2], [5.03, 7.69, 14.62], [3.28, 4.29, 14.65], [7.24, 0.26, 14.74], [5.49, 3.66, 14.77], [0.87, 6.55, 15.2], [2.78, 7.67, 15.45], [6.0, 5.65, 15.67], [1.94, 2.41, 16.42], [5.17, 0.38, 16.64], [7.08, 1.51, 16.89], [2.45, 4.4, 17.31], [0.71, 7.8, 17.34], [4.67, 3.77, 17.43], [2.92, 0.37, 17.46], [5.79, 5.54, 17.89], [0.2, 4.41, 18.14], [3.43, 6.44, 18.36], [6.86, 1.62, 19.11], [2.6, 3.64, 19.33], [4.5, 2.52, 19.58], [7.33, 7.71, 20.01], [5.63, 4.25, 20.09], [2.08, 0.29, 20.19], [0.4, 3.67, 20.17], [3.17, 6.54, 20.59], [5.1, 7.65, 20.81], [0.8, 5.69, 20.99], [4.25, 2.27, 21.76], [7.46, 0.41, 22.02], [2.04, 1.42, 22.29], [4.88, 4.41, 22.53], [3.05, 7.69, 22.74], [7.03, 3.81, 22.8], [5.3, 0.2, 22.84], [0.61, 5.69, 23.25], [2.47, 4.31, 23.15], [5.86, 6.28, 23.42], [1.84, 1.85, 24.77], [4.9, 3.57, 24.65], [6.97, 2.7, 24.87], [0.31, 4.54, 25.32], [2.79, 3.69, 25.16], [6.99, 2.88, 43.79], [1.37, 0.88, 43.63], [6.99, 2.89, 41.86], [6.99, 0.86, 41.85], [1.37, 2.87, 41.83], [1.37, 0.87, 40.0], [6.99, 2.88, 39.84], [1.38, 0.87, 37.53], [7.0, 2.88, 37.38], [1.38, 0.87, 35.54], [1.38, 2.88, 35.54], [7.0, 0.87, 35.54], [7.0, 2.88, 33.71], [1.38, 0.87, 33.55], [7.07, 2.92, 31.2], [1.41, 0.9, 31.08], [6.98, 2.93, 29.29], [7.05, 0.84, 29.35], [1.36, 2.89, 29.09], [1.43, 0.9, 27.29], [3.22, 6.9, 27.32], [3.24, 2.88, 43.79], [5.12, 0.88, 43.63], [3.24, 2.89, 41.86], [3.24, 0.86, 41.85], [5.11, 2.87, 41.83], [5.12, 0.87, 40.0], [3.24, 2.88, 39.84], [5.12, 0.87, 37.53], [3.25, 2.88, 37.38], [5.12, 0.87, 35.54], [5.12, 2.88, 35.54], [3.25, 0.87, 35.54], [3.25, 2.88, 33.71], [5.12, 0.87, 33.55], [3.18, 2.87, 31.21], [5.07, 0.85, 31.09], [3.26, 2.96, 29.2], [3.18, 0.79, 29.29], [5.13, 2.69, 29.31], [5.1, 0.86, 27.45], [7.01, 7.0, 27.36], [6.99, 6.91, 43.79], [1.37, 4.91, 43.63], [6.99, 6.92, 41.86], [6.99, 4.89, 41.85], [1.37, 6.9, 41.83], [1.37, 4.9, 40.0], [6.99, 6.91, 39.84], [1.38, 4.9, 37.53], [7.0, 6.91, 37.38], [1.38, 4.9, 35.54], [1.38, 6.91, 35.54], [7.0, 4.9, 35.54], [7.0, 6.91, 33.71], [1.38, 4.9, 33.55], [6.94, 6.83, 31.27], [1.39, 4.92, 31.09], [6.99, 7.04, 29.28], [6.89, 4.81, 29.14], [1.36, 6.77, 29.36], [1.26, 5.14, 27.5], [3.36, 2.64, 27.29], [3.24, 6.91, 43.79], [5.12, 4.91, 43.63], [3.24, 6.92, 41.86], [3.24, 4.89, 41.85], [5.11, 6.9, 41.83], [5.12, 4.9, 40.0], [3.24, 6.91, 39.84], [5.12, 4.9, 37.53], [3.25, 6.91, 37.38], [5.12, 4.9, 35.54], [5.12, 6.91, 35.54], [3.25, 4.9, 35.54], [3.25, 6.91, 33.71], [5.12, 4.9, 33.55], [3.28, 6.83, 31.27], [5.11, 4.97, 31.06], [3.24, 6.97, 29.22], [3.33, 4.82, 29.16], [5.12, 6.91, 29.26], [5.25, 5.1, 27.22], [6.88, 2.61, 27.15]], "relaxed_positions_A": [[5.25, 4.45, 6.73], [7.41, 3.69, 6.61], [0.96, 5.33, 7.31], [3.08, 4.64, 7.53], [6.17, 6.12, 7.64], [2.1, 1.76, 8.69], [5.32, 3.45, 8.54], [7.37, 2.29, 8.76], [2.69, 7.83, 9.26], [0.86, 4.28, 9.15], [4.94, 0.3, 9.4], [3.2, 3.64, 9.43], [5.94, 6.57, 9.85], [0.51, 7.62, 10.07], [3.74, 5.73, 10.33], [7.14, 2.38, 10.96], [2.88, 0.34, 11.3], [4.77, 1.5, 11.51], [0.09, 4.37, 11.93], [5.9, 7.82, 11.99], [2.3, 3.8, 12.03], [0.61, 0.35, 12.08], [3.44, 5.54, 12.51], [5.35, 4.41, 12.76], [1.08, 6.44, 12.98], [4.52, 1.62, 13.73], [0.25, 3.64, 13.95], [2.16, 2.52, 14.2], [5.03, 7.69, 14.62], [3.28, 4.29, 14.65], [7.24, 0.26, 14.74], [5.49, 3.66, 14.77], [0.87, 6.55, 15.2], [2.78, 7.67, 15.45], [6.0, 5.65, 15.67], [1.94, 2.41, 16.42], [5.17, 0.38, 16.64], [7.08, 1.51, 16.89], [2.45, 4.4, 17.31], [0.71, 7.8, 17.34], [4.67, 3.77, 17.43], [2.92, 0.37, 17.46], [5.79, 5.54, 17.89], [0.2, 4.41, 18.14], [3.43, 6.44, 18.36], [6.86, 1.62, 19.11], [2.6, 3.64, 19.33], [4.5, 2.52, 19.58], [7.34, 7.72, 20.01], [5.64, 4.27, 20.07], [2.08, 0.29, 20.18], [0.39, 3.68, 20.17], [3.17, 6.54, 20.58], [5.1, 7.67, 20.81], [0.81, 5.69, 20.99], [4.28, 2.3, 21.76], [7.46, 0.43, 22.01], [2.04, 1.43, 22.29], [4.89, 4.43, 22.53], [3.05, 7.71, 22.73], [7.02, 3.83, 22.78], [5.3, 0.22, 22.84], [0.62, 5.69, 23.24], [2.45, 4.29, 23.14], [5.86, 6.31, 23.43], [1.87, 1.84, 24.75], [4.91, 3.58, 24.65], [6.97, 2.69, 24.87], [0.33, 4.53, 25.3], [2.79, 3.67, 25.15], [6.98, 2.86, 43.77], [1.36, 0.86, 43.61], [6.98, 2.88, 41.83], [6.98, 0.85, 41.83], [1.36, 2.86, 41.81], [1.36, 0.86, 39.97], [6.98, 2.86, 39.82], [1.37, 0.85, 37.51], [6.99, 2.87, 37.35], [1.37, 0.85, 35.52], [1.37, 2.87, 35.52], [6.99, 0.85, 35.52], [6.99, 2.87, 33.69], [1.37, 0.85, 33.53], [7.05, 2.9, 31.2], [1.41, 0.87, 31.07], [6.98, 2.91, 29.3], [7.06, 0.83, 29.32], [1.35, 2.89, 29.08], [1.42, 0.86, 27.27], [3.22, 6.88, 27.31], [3.23, 2.86, 43.77], [5.11, 0.86, 43.61], [3.23, 2.88, 41.83], [3.23, 0.85, 41.83], [5.1, 2.86, 41.81], [5.11, 0.86, 39.97], [3.23, 2.86, 39.82], [5.11, 0.85, 37.51], [3.24, 2.87, 37.35], [5.11, 0.85, 35.52], [5.11, 2.87, 35.52], [3.24, 0.85, 35.52], [3.24, 2.87, 33.69], [5.11, 0.85, 33.53], [3.18, 2.85, 31.19], [5.07, 0.84, 31.08], [3.25, 2.93, 29.18], [3.17, 0.78, 29.27], [5.12, 2.68, 29.28], [5.1, 0.83, 27.44], [7.0, 6.97, 27.35], [6.98, 6.89, 43.77], [1.36, 4.89, 43.61], [6.98, 6.91, 41.83], [6.98, 4.88, 41.83], [1.36, 6.88, 41.81], [1.36, 4.89, 39.97], [6.98, 6.89, 39.82], [1.37, 4.88, 37.51], [6.99, 6.9, 37.35], [1.37, 4.88, 35.52], [1.37, 6.9, 35.52], [6.99, 4.88, 35.52], [6.99, 6.9, 33.69], [1.37, 4.88, 33.53], [6.96, 6.83, 31.25], [1.39, 4.91, 31.08], [6.99, 7.02, 29.27], [6.89, 4.8, 29.14], [1.36, 6.76, 29.33], [1.26, 5.11, 27.49], [3.35, 2.62, 27.27], [3.23, 6.89, 43.77], [5.11, 4.89, 43.61], [3.23, 6.91, 41.83], [3.23, 4.88, 41.83], [5.1, 6.88, 41.81], [5.11, 4.89, 39.97], [3.23, 6.89, 39.82], [5.11, 4.88, 37.51], [3.24, 6.9, 37.35], [5.11, 4.88, 35.52], [5.11, 6.9, 35.52], [3.24, 4.88, 35.52], [3.24, 6.9, 33.69], [5.11, 4.88, 33.53], [3.26, 6.82, 31.25], [5.1, 4.95, 31.05], [3.24, 6.95, 29.21], [3.33, 4.81, 29.14], [5.11, 6.92, 29.26], [5.23, 5.08, 27.2], [6.87, 2.6, 27.1]], "largest_force_eV_per_A": 0.022}, "notes_on_the_results": {"warnings": ["Bi₂O₃'s bare levels, and so the dipole, are those of its partly filled plane, and may be far from a real surface's. So may the line-up, where the crystals hardly bond.", "The comparison with measurements had no search of the whole zone, and took every spin–orbit shift from r²SCAN, so it doesn't test how the edges of Bi₂O₃ are found here."]}, "run_times": ["structure search with the learned potential PET-MAD and D3 (154 atoms): 479 s on 16 vCPUs (AMD EPYC).", "r²SCAN+rVV10 potentials and edges of a bulk crystal in our DFT code, 2 runs (7 to 20 atoms): 4 to 8 s each on 16 vCPUs (AMD EPYC).", "HSE06 band edges of a bulk crystal in our DFT code (20 atoms): 19 s on 60 vCPUs (Intel Xeon).", "HSE06 band edges of a bulk crystal in our DFT code (7 atoms): 5 s on 16 vCPUs (AMD EPYC).", "r²SCAN+rVV10 relaxation of a slab in our DFT code, 3 runs (70 to 154 atoms): 50 to 306 s each on 16 vCPUs (Intel Xeon).", "r²SCAN+rVV10 single point of a slab in our DFT code, 3 runs (70 to 154 atoms): 77 to 476 s each on 16 vCPUs (Intel Xeon).", "HSE06 band edges of Bi₂O₃, at listed points and over the zone, in our DFT code (20 atoms): 18 s on 16 vCPUs (AMD EPYC).", "HSE06 band edges of Bi₂O₃ over the zone, without and with spin–orbit coupling, each started from r²SCAN, in our DFT code (20 atoms): 169 s on 16 vCPUs (Intel Xeon).", "HSE06 band edges of Sr₂TiO₄, at listed points and over the zone, in our DFT code (7 atoms): 10 s on 16 vCPUs (AMD EPYC)."]}